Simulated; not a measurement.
{"property": "binding of a point defect to a dislocation", "host": "Cu", "host_structure": "fcc", "dislocation": "1/2⟨110⟩ 60° dislocation", "burgers_vector": "1/2⟨110⟩, 2.52 Å long", "line": "⟨110⟩", "glide_plane": "{111}", "defect": "S in place of Cu", "series": ["Substitutes for Cu, and its vacancy, at the 1/2⟨110⟩ 60° dislocation in Cu, by defect", "S in place of Cu at the dislocations of Cu, by dislocation", "Substitutional S at the 1/2⟨110⟩ 60° dislocation in fcc elements, by host"], "definition": "The defect's energy in the perfect crystal less that at its best place found at the core, each over the same cell without it, so that a positive value means attraction. The defect is defined by the atoms added and removed, and may take any shape.", "cell": "A periodic cell of 630 atoms, 7.6 Å long along the line, has two straight dislocations of opposite sign. Each lies 22 Å from the nearest other, and the cell was strained to cancel its mean normal stresses across the line, which leaves shear stresses of up to 0.9 GPa. Like dislocations repeat every 38 Å on a glide plane, which makes a split or spread core narrower than a lone one. One dislocation takes the defect.", "method": "Plane-wave PAW DFT in our DFT code, at 0 K, with no vibrations or spin–orbit coupling. Every run has a cutoff of 330 eV (the middle of its fade, and below the program's default for many elements), with our DFT code's larger frozen core for Cu, and Gaussian smearing of 0.25 eV. PBEsol relaxed the structures, at its own lattice. The values in r²SCAN and RPBE are single points on those, scaled to each one's own volume. Each supercell's energy follows our DFT code's search for lower electronic states, magnetic ones included. The reference is a perfect supercell of 243 atoms with the same length along the line. Forces are under 0.02 eV/Å, with the atoms over 10 Å across the line from the defect held, on a 1×1×2 k-mesh that is shifted by a quarter step. Half-shifted meshes of 2×3×8 and 3×3×8 in the two cells, run from the same moments with no new search, change PBEsol's binding by -0.10 eV, which is added to each method's value. They also decide between places within 0.08 eV.", "search": "At the core the learned potential PET-MAD made 42 relaxations, from unlike sites and from random leaps. DFT relaxed 4 structures: the lowest of those and some sites picked for their strain or bonding. The perfect crystal was searched likewise, with 1 in DFT.", "known_errors": "This kind of calculation narrowly missed its check against measurements. r²SCAN gave 9 of 13 bindings within a factor of 1.5 (median error 18%), while H in Al, N in Fe, O in Ta and Ag in Al were 36 to 70% too weak. Differences between like cases had 13 of 16 signs right, but a median error of 53%, where 50% was allowed. That covers only the hosts Al, Fe, Ni, Cu, Ag, Ta and W. In a test with embedded-atom potentials, this cell bound a vacancy 15% more strongly in Al and 26% more strongly in Cu than a cell over twice as wide. In 5 DFT repeats, a line at least half as long again changed the binding by 0.015 eV (3%) on average. In 11 random cases, a search twice as wide and from another seed changed none by over 0.03 eV (3%). On nine bindings in Al, Cu, Mo and W, eight of them in smaller cells, r²SCAN in VASP differed by 0.012 eV (2%) on average, and by at most 0.035 eV (9%). On 27 in Al, Nb and Ta it differed by 0.029 eV (4%) on average, and most for Fe, whose moments differed too: by 0.12 eV (14%) in Ta, and by 0.23 eV in Nb, where our DFT code found no binding. In 58 tests of r²SCAN, PBEsol and RPBE on small cells, these settings gave forces within 0.5% of those at 600 eV with the default cores.", "binding_energy_eV": {"PBEsol": 0.25, "r²SCAN": 0.25, "RPBE": 0.21}, "agreement": "All find attraction. They span 0.04 eV, or 17% of their mean size.", "by_place": {"about": "PBEsol's binding at each unlike place that it relaxed, on the relaxations' mesh, plus the finer meshes' change of the best place's binding. So the other rows can be 0.1 eV off.", "columns": ["x from the core's middle (Å)", "y", "the clean site's volume (% over the crystal's)", "nearest atoms", "binding (eV)"], "rows": [[-3.4, -0.7, -2.9, "11 Cu at 2.36–2.72 Å", 0.25], [4.9, -0.7, -0.8, "11 Cu at 2.36–2.72 Å", 0.26], [-3.0, 1.4, 5.9, "10 Cu at 2.35–2.84 Å", 0.25], [15.7, -0.4, -0.2, "12 Cu at 2.52–2.60 Å", 0.03, "between the dislocations"]]}, "structures_in_PBEsol": {"about": "Of the main states. Atoms are given in Å from the guest, with z along the line, and at the core y normal to {111}. The crystal's nearest neighbours are 2.52 Å apart. A Löwdin charge depends on its basis, and suits only a comparison of the two places.", "clean_core": {"atoms_unlike_the_crystal's_by_common_neighbour_analysis_in_2.52_ang_of_line": {"hcp": 6, "other": 5}}, "at_the_core": {"ang_from_the_core's_middle": 3.4, "side": "the extra half-plane's (compressed)", "clean_site's_Voronoi_volume_percent_over_the_crystal's": -2.9, "nearest_atoms": "11 Cu at 2.36–2.72 Å", "ang_off_its_site": 0.12, "host_atoms_that_moved_over_0.3_bonds": 0, "Lowdin_charge_e": -0.66, "moment_added_to_the_cell_muB": 0.0, "atoms": ["S 0.00 0.00 0.00", "Cu 0.11 2.00 -1.24", "Cu 2.05 -0.10 1.22", "Cu -2.04 -0.06 1.24", "Cu -2.04 -0.06 -1.27", "Cu 0.12 2.02 1.30", "Cu 2.04 -0.11 -1.29", "Cu 0.00 -0.13 2.53", "Cu 0.00 -0.14 -2.57", "Cu 0.66 -2.23 1.17", "Cu -1.45 -2.19 -0.08", "Cu 0.66 -2.25 -1.37", "Cu -2.30 2.09 0.03", "Cu 2.51 2.02 0.03", "Cu 2.77 -2.21 -0.12", "Cu -1.46 -2.18 2.45", "Cu -1.46 -2.18 -2.61"]}, "in_the_perfect_crystal": {"nearest_atoms": "12 Cu at 2.54–2.55 Å", "ang_off_its_site": 0.0, "host_atoms_that_moved_over_0.3_bonds": 0, "Lowdin_charge_e": -0.67, "moment_added_to_the_cell_muB": 0.0, "atoms": ["S 0.00 0.00 0.00", "Cu 0.00 0.00 2.54", "Cu -0.73 2.08 1.27", "Cu 0.01 0.00 -2.54", "Cu 0.74 -2.07 -1.27", "Cu -2.20 0.00 -1.27", "Cu 0.74 -2.07 1.27", "Cu -1.47 -2.08 0.00", "Cu -2.20 0.00 1.27", "Cu -0.73 2.08 -1.28", "Cu 2.21 0.00 1.27", "Cu 1.47 2.08 -0.01", "Cu 2.21 0.00 -1.28", "Cu -1.46 -2.07 -2.53", "Cu -2.93 2.07 0.00", "Cu -1.46 -2.07 2.53", "Cu 1.47 2.07 2.53", "Cu 2.93 -2.06 0.00", "Cu 1.47 2.07 -2.53"]}}, "run_times": ["PBEsol relaxation of the host alone in the dipole's cell, with a search for lower electronic states, in our DFT code (630 atoms): 127 s on one H100.", "a search of a defect's sites and shapes, with the learned potential PET-MAD, 2 runs (243 to 630 atoms): 69 to 96 s each on 16 vCPUs (Intel Xeon).", "PBEsol relaxation of the defect in the dipole's cell, with a search for lower electronic states, in our DFT code, 2 runs (630 atoms): 111 to 115 s each on one H200.", "PBEsol relaxation of the defect in the dipole's cell, with a search for lower electronic states, in our DFT code, 2 runs (630 atoms): 119 to 120 s each on one H100.", "PBEsol single point of the host alone in the dipole's cell, on a finer mesh, in our DFT code (630 atoms): 132 s on one H100.", "PBEsol single point of the defect in the dipole's cell, on a finer mesh, in our DFT code, 2 runs (630 atoms): 92 to 94 s each on one H200.", "PBEsol single point of the defect in the dipole's cell, on a finer mesh, in our DFT code (630 atoms): 128 s on one H100.", "r²SCAN single point of the defect in the dipole's cell, with a search for lower electronic states, in our DFT code (630 atoms): 183 s on one H100.", "r²SCAN single point of the host alone in the dipole's cell, with a search for lower electronic states, in our DFT code (630 atoms): 168 s on one H200.", "RPBE single point of the defect in the dipole's cell, with a search for lower electronic states, in our DFT code (630 atoms): 112 s on one H100.", "RPBE single point of the host alone in the dipole's cell, with a search for lower electronic states, in our DFT code (630 atoms): 108 s on one H200.", "PBEsol relaxation of the host alone in the perfect supercell, with a search for lower electronic states, in our DFT code (243 atoms): 452 s on 16 vCPUs (AMD EPYC).", "PBEsol relaxation of the defect in the perfect supercell, with a search for lower electronic states, in our DFT code (243 atoms): 608 s on 16 vCPUs (AMD EPYC).", "PBEsol single point of the host alone in the perfect supercell, on a finer mesh, in our DFT code (243 atoms): 25 s on one H100.", "PBEsol single point of the defect in the perfect supercell, on a finer mesh, in our DFT code (243 atoms): 26 s on one H200.", "r²SCAN single point of the defect in the perfect supercell, with a search for lower electronic states, in our DFT code (243 atoms): 787 s on 16 vCPUs (AMD EPYC).", "r²SCAN single point of the host alone in the perfect supercell, with a search for lower electronic states, in our DFT code (243 atoms): 711 s on 16 vCPUs (AMD EPYC).", "RPBE single point of the defect in the perfect supercell, with a search for lower electronic states, in our DFT code (243 atoms): 521 s on 16 vCPUs (AMD EPYC).", "RPBE single point of the host alone in the perfect supercell, with a search for lower electronic states, in our DFT code (243 atoms): 420 s on 16 vCPUs (AMD EPYC)."]}